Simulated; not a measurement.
{"subject": "a clean grain boundary", "material": "Si (diamond)", "boundary": "Σ11 (995)/(-3 -3 13)[1-10] asymmetric tilt boundary", "method": "Plane-wave PAW DFT in our DFT code, at 0 K, without vibrations or spin–orbit coupling. The cell is a periodic bicrystal of 424 atoms, with two equivalent boundaries about 21 Å apart. r²SCAN relaxed its atoms (to 0.01 eV/Å, from a shaken start in place of the program's test for saddles) and its third vector, with the other two held at r²SCAN's bulk lattice. The boundary's energy is the bicrystal's excess over the perfect crystal, on the same k-points in the plane. The work of separation is the energy to part one boundary into two faces in the same repeat, so it has no plastic work and no larger reconstruction. The faces are as the cut leaves them, and may keep part of the boundary. r²SCAN relaxed the faces on a coarser mesh, and their energy is on the bicrystal's. The values in HSE06 and PBEsol are single points on r²SCAN's structures, scaled evenly to each method's own bulk volume. The bicrystal's mesh has 3 k-points, a Gaussian smearing of 0.01 eV is extrapolated to none, and the smooth cutoff's middle is 450 eV in r²SCAN, 300 eV in HSE06 and 450 eV in PBEsol. The search for lower electronic states was on for these energies.", "search": "Potentials only proposed the structures. 9,016 trials, many with annealing, varied the grains' slide and the boundary's number of atoms, in repeats of up to 2 coincidence cells. Most ran on Tersoff's and Kumagai's potentials for silicon, scaled to this lattice, and the learned potential PET-MAD ranked the best. The first two searches, which were independent, did not end on the same energy. r²SCAN relaxed 7 candidates, and this is the lowest that ended soundly, or the simplest within 0.003 J/m² plus 0.7% of it. The cut is the weakest that the potential found among 150 flat and wavy ones, with the two weakest compared in r²SCAN.", "lab_check": "Our energies of semiconductors' boundaries have no lab check, as we found no usable measurement in Si or Ge.", "our_tests": "These are of samples from all our crystals. Of 62 boundaries searched again, about three times as long and from other seeds, 4 fell by 3 to 5% in energy and no other by over 1%. In 30, grains 1.7 times as thick changed the energy by 1.3% on average (at most 6.5%), and the excess volume by 0.03 Å (10% of its mean). Relaxing 13 again, with no symmetry and the program's own tolerances and test for saddles, left 12 within 0.5%, while one grain of the other transformed. On six, VASP's r²SCAN was within 3% of our DFT code's in the work of separation, and in the energy within 4%, or 0.003 J/m² for a twin of 0.02.", "doubts": ["Its work of separation is an upper bound, as a larger repeat or a further search may find a weaker cut.", "Some of these results are doubtful; see the notes after them."], "geometry": {"disorientation_deg": 50.5, "lower_grain's_directions": {"x": "[1-10]", "y": "[5 5 -18]"}, "r²SCAN_lattice_constants_A": [5.444, 5.444, 5.444], "in_series": ["the misorientation of the (113) twin, on other planes through [1-10], at 43.3° (the plane's inclination to (113))"]}, "boundary_energy_J_m2": {"r²SCAN": 0.742, "HSE06": 0.73, "PBEsol": 0.622}, "work_of_separation_J_m2": {"r²SCAN": 2.52, "HSE06": 2.54, "PBEsol": 2.4}, "agreement": "The methods agree on the sign of the boundary's energy, and span 16% of r²SCAN's value. The methods agree on the sign of the work of separation, and span 6% of r²SCAN's value.", "r²SCAN_plain_faces": {"about": "r²SCAN relaxed the perfect crystal's slab, 14 Å thick or more and in its smallest repeat, at the flat cut on this plane that the potential found weakest. Where the grains' planes differ, it's the mean of their two slabs. The work to those faces is the work of that cleaving less the boundary's energy.", "work_of_cleaving_the_perfect_crystal_J_m2": 3.54, "work_of_separation_to_those_faces_J_m2": 2.8}, "r²SCAN_form": {"about": "A bond joins atoms within 2.95 Å. An atom is disturbed if its nearest shells, of twelve or more atoms, lie, as a root mean square, over a tenth of the shortest bond from their places in either grain. A hole's radius is the distance from its middle to the nearest nucleus. Counts are for one boundary.", "excess_volume_A3_per_A2": 0.04, "repeat_in_coincidence_cells": 2, "repeat's_area_A2": 202.7, "the_boundary's_plane_is": "no mirror or glide plane", "disturbed_atoms_per_nm2": 48.9, "net_bonds_missing_per_nm2": 0.0, "bonds_cut_in_separation_per_nm2": 9.9, "shortest_distances_A": {"bicrystal": {"Si–Si": 2.27}, "bulk": {"Si–Si": 2.36}}, "roomiest_hole's_radius_A": {"bicrystal": 2.92, "bulk": 2.36}}, "r²SCAN_sites": {"about": "The 12 most disturbed of the boundary's unlike sites, and then the bulk's.", "columns": ["element", "height_over_the_boundary_A", "in_each_repeat", "bonds", "shortest_bond_A", "mean_bond_A", "voronoi_volume_A3"], "rows": [["Si", -0.93, 1, 4, 2.33, 2.34, 20.7], ["Si", -2.54, 1, 4, 2.33, 2.39, 20.4], ["Si", 1.35, 1, 4, 2.3, 2.36, 20.5], ["Si", 1.33, 1, 4, 2.29, 2.35, 20.0], ["Si", 0.72, 1, 4, 2.29, 2.33, 19.5], ["Si", 0.72, 1, 4, 2.3, 2.33, 19.6], ["Si", -0.65, 1, 4, 2.32, 2.39, 20.9], ["Si", -1.46, 1, 4, 2.32, 2.37, 20.3], ["Si", 0.55, 1, 4, 2.34, 2.4, 21.7], ["Si", 3.62, 1, 4, 2.36, 2.4, 22.0], ["Si", -0.11, 1, 4, 2.35, 2.37, 20.9], ["Si", 0.32, 1, 4, 2.35, 2.37, 20.4], ["Si", "bulk", null, 4, 2.36, 2.36, 20.2]]}, "band_edges_eV": {"about": "The bicrystal's levels are of its sampled k-points alone, which can miss their extremes by tenths of an eV, and a level within about 0.05 eV of an edge can't be told from it. The grains' edges are the perfect crystal's, aligned by the potentials at the atoms in their middles, and where the grains differ, the edge nearer to midgap is taken, and their offset alone narrows the cell's gap. A level beyond its edge, or a gap wider than the crystal's, comes from that sampling or the thin grains, and means only that no level was found in the gap there.", "r²SCAN": {"gap": 0.83, "the_perfect_crystal's_gap": 0.8, "highest_filled_level_over_the_valence_edge": -0.07, "lowest_empty_level_over_the_conduction_edge": -0.03}, "HSE06": {"gap": 1.18, "the_perfect_crystal's_gap": 1.14, "highest_filled_level_over_the_valence_edge": -0.06, "lowest_empty_level_over_the_conduction_edge": -0.01}, "PBEsol": {"gap": 0.54, "the_perfect_crystal's_gap": 0.49, "highest_filled_level_over_the_valence_edge": -0.08, "lowest_empty_level_over_the_conduction_edge": -0.03}}, "r²SCAN_other_forms": [{"repeat_in_coincidence_cells": 2, "boundary_energy_J_m2": 0.744, "excess_volume_A3_per_A2": 0.05}, {"repeat_in_coincidence_cells": 2, "boundary_energy_J_m2": 0.748, "excess_volume_A3_per_A2": 0.11}], "r²SCAN_structure": {"about": "The relaxed bicrystal, in Cartesian Å. One boundary lies at z = 21.14, and the other at about 1.", "cell": [[7.699, 0.0, 0.0], [-1.925, 26.322, 0.0], [0.499, -7.453, 42.288]], "atoms": ["Si 5.86 20.28 0.06", "Si -0.19 7.61 0.12", "Si 3.66 7.61 0.29", "Si -0.41 13.36 0.34", "Si 3.27 13.24 0.52", "Si 1.78 22.44 0.72", "Si 5.62 22.55 0.74", "Si 1.61 16.35 1.10", "Si -0.17 11.25 1.16", "Si 7.57 1.68 1.19", "Si 3.73 1.67 1.20", "Si 2.30 11.22 1.26", "Si 5.46 16.21 1.32", "Si 1.80 0.38 1.41", "Si 5.65 0.38 1.41", "Si 1.39 18.62 1.54", "Si -0.23 15.09 1.88", "Si 3.49 15.09 1.94", "Si -0.78 19.44 2.07", "Si 5.71 4.49 2.22", "Si 1.86 4.49 2.22", "Si -0.03 7.69 2.58", "Si 3.84 7.69 2.66", "Si 3.78 3.33 2.77", "Si -0.07 3.33 2.78", "Si 5.26 18.00 2.82", "Si 1.70 22.42 3.06", "Si 5.50 22.42 3.09", "Si 3.07 18.87 3.15", "Si 6.18 11.00 3.25", "Si 1.89 6.53 3.27", "Si 5.76 6.53 3.28", "Si 2.23 10.90 3.56", "Si -0.27 21.21 3.57", "Si 1.78 -0.57 3.65", "Si 5.63 -0.54 3.66", "Si 3.56 21.14 3.72", "Si 4.19 9.71 3.86", "Si 0.24 9.64 3.96", "Si 0.04 14.33 4.12", "Si 3.82 14.30 4.17", "Si 1.78 24.50 4.19", "Si 5.60 24.50 4.22", "Si 5.83 13.02 4.54", "Si 1.95 12.98 4.66", "Si 3.77 2.60 4.92", "Si -0.07 2.60 4.93", "Si 2.15 17.62 5.03", "Si 5.78 17.41 5.05", "Si 1.84 1.29 5.19", "Si 5.69 1.30 5.20", "Si 0.14 16.31 5.40", "Si 1.91 5.90 5.53", "Si 5.77 5.90 5.54", "Si 3.90 16.16 5.63", "Si -0.09 20.64 5.86", "Si 3.77 20.73 5.99", "Si 3.83 4.65 6.05", "Si -0.02 4.64 6.07", "Si 4.02 9.14 6.19", "Si 0.11 9.10 6.26", "Si 5.69 19.39 6.36", "Si 1.88 19.45 6.46", "Si 1.85 23.95 6.54", "Si 5.71 23.97 6.56", "Si 2.05 7.89 6.77", "Si 5.88 7.86 6.82", "Si 5.80 12.42 6.89", "Si 1.94 12.41 6.97", "Si -0.07 22.67 7.06", "Si 3.79 22.75 7.15", "Si 3.89 11.14 7.45", "Si 0.02 11.14 7.47", "Si 1.89 0.79 7.48", "Si 5.73 0.78 7.49", "Si 0.06 15.67 7.73", "Si 3.86 15.59 7.89", "Si 3.81 -0.47 7.95", "Si 7.67 -0.46 7.96", "Si 5.84 14.36 8.26", "Si 3.85 4.09 8.31", "Si 0.00 4.09 8.33", "Si 1.92 14.34 8.34", "Si 5.73 18.82 8.64", "Si 1.88 18.84 8.70", "Si 1.93 2.80 8.73", "Si 5.77 2.80 8.74", "Si 2.00 7.33 9.06", "Si 5.83 7.32 9.11", "Si -0.03 17.56 9.14", "Si 3.82 17.56 9.17", "Si -0.05 22.12 9.38", "Si 3.80 22.14 9.42", "Si 3.90 6.05 9.59", "Si 0.06 6.06 9.60", "Si 3.88 10.59 9.77", "Si 0.02 10.59 9.79", "Si 5.72 20.83 9.87", "Si 1.88 20.86 9.89", "Si 3.83 -1.00 10.24", "Si 7.68 -1.00 10.25", "Si 1.95 9.33 10.29", "Si 5.80 9.33 10.32", "Si 5.80 13.80 10.58", "Si 1.90 13.78 10.65", "Si -0.02 24.06 10.72", "Si 3.83 24.08 10.75", "Si 1.94 2.25 11.00", "Si 5.79 2.26 11.03", "Si 3.87 12.54 11.10", "Si -0.02 12.52 11.17", "Si -0.03 16.99 11.43", "Si 3.82 16.99 11.46", "Si 0.02 1.00 11.51", "Si 3.87 1.00 11.51", "Si 3.89 5.47 11.86", "Si 0.05 5.49 11.88", "Si 5.76 15.73 11.96", "Si 1.89 15.73 11.99", "Si 5.71 20.26 12.15", "Si 1.87 20.27 12.16", "Si 1.97 4.18 12.33", "Si 5.82 4.21 12.37", "Si 1.96 8.76 12.58", "Si 5.81 8.76 12.61", "Si -0.06 19.01 12.65", "Si 3.78 18.99 12.69", "Si 0.00 23.52 13.01", "Si 3.85 23.52 13.03", "Si 3.89 7.48 13.05", "Si 0.04 7.50 13.11", "Si 3.85 11.98 13.41", "Si 5.77 22.23 13.42", "Si 1.92 22.23 13.44", "Si -0.06 11.96 13.50", "Si 0.03 0.46 13.79", "Si 3.89 0.47 13.80", "Si 1.91 10.74 13.87", "Si 5.72 10.65 14.02", "Si 1.96 -0.78 14.27", "Si 5.81 -0.79 14.28", "Si 5.75 15.19 14.29", "Si 1.88 15.18 14.31", "Si 1.98 3.58 14.61", "Si 5.85 3.65 14.69", "Si 3.83 13.91 14.78", "Si -0.03 13.90 14.87", "Si -0.10 18.46 14.93", "Si 3.72 18.43 14.98", "Si 0.06 2.35 15.20", "Si 3.93 2.37 15.21", "Si 3.90 6.88 15.30", "Si 0.08 6.93 15.39", "Si 5.66 17.23 15.49", "Si 1.75 17.19 15.56", "Si 5.79 21.68 15.68", "Si 1.95 21.68 15.70", "Si 2.00 5.59 15.76", "Si 5.86 5.68 15.90", "Si 1.88 10.17 16.13", "Si 0.01 20.42 16.21", "Si 3.87 20.42 16.22", "Si 5.63 10.01 16.35", "Si 2.01 -1.30 16.55", "Si 5.86 -1.29 16.56", "Si -0.01 8.91 16.70", "Si 3.62 8.70 16.72", "Si 7.77 -2.60 16.82", "Si 3.93 -2.60 16.83", "Si 3.83 13.34 17.10", "Si -0.05 13.31 17.21", "Si 0.17 1.82 17.54", "Si 3.99 1.82 17.56", "Si 1.95 12.02 17.58", "Si 5.74 11.99 17.64", "Si 5.54 16.68 17.79", "Si 1.59 16.62 17.89", "Si 2.22 5.18 18.04", "Si 2.07 0.54 18.09", "Si 5.92 0.57 18.10", "Si 6.05 5.12 18.18", "Si 3.55 15.42 18.20", "Si 0.02 19.80 18.47", "Si 3.89 19.79 18.48", "Si -0.40 15.32 18.50", "Si 2.71 7.45 18.61", "Si 0.28 3.90 18.66", "Si 4.08 3.90 18.69", "Si 0.51 8.32 18.93", "Si 7.77 -3.33 18.97", "Si 3.92 -3.33 18.98", "Si 1.94 18.63 19.09", "Si 5.80 18.63 19.17", "Si 3.92 21.84 19.53", "Si 0.07 21.83 19.53", "Si 6.55 6.88 19.69", "Si 2.28 11.23 19.81", "Si 6.01 11.23 19.87", "Si 4.38 7.70 20.21", "Si 2.05 -0.38 20.34", "Si 5.90 -0.38 20.35", "Si 0.32 10.11 20.43", "Si 3.47 15.10 20.49", "Si 3.97 -1.67 20.55", "Si 0.13 -1.68 20.56", "Si 5.94 15.08 20.60", "Si 4.16 9.98 20.65", "Si 0.15 3.77 21.01", "Si 4.00 3.88 21.03", "Si 2.50 13.08 21.23", "Si 6.19 12.96 21.42", "Si 2.12 18.71 21.47", "Si 5.97 18.71 21.63", "Si -0.08 6.04 21.70", "Si 4.00 21.96 21.86", "Si 0.16 21.94 21.86", "Si 3.96 6.15 21.90", "Si 5.91 2.94 22.04", "Si 2.09 2.96 22.04", "Si 2.47 16.50 22.19", "Si 4.01 -3.14 22.39", "Si 6.21 16.52 22.40", "Si 7.86 -3.16 22.40", "Si 3.99 19.75 22.47", "Si 2.08 0.68 22.47", "Si 5.91 0.67 22.47", "Si 0.25 19.74 22.50", "Si 0.52 12.70 22.51", "Si 4.26 12.63 22.69", "Si 0.36 10.37 22.84", "Si 4.16 10.35 23.00", "Si 1.93 6.32 23.04", "Si 5.87 6.19 23.26", "Si 0.51 16.15 23.54", "Si 4.25 16.23 23.69", "Si 0.16 0.15 23.77", "Si 4.00 0.15 23.78", "Si 2.03 4.17 24.00", "Si 5.92 4.05 24.07", "Si 6.13 9.92 24.19", "Si 2.21 9.90 24.23", "Si 0.37 14.00 24.41", "Si 4.18 14.05 24.48", "Si 4.03 -2.11 24.49", "Si 0.19 -2.12 24.50", "Si 3.41 19.74 24.77", "Si 0.94 19.73 24.77", "Si 2.12 7.69 24.96", "Si 6.03 7.72 25.01", "Si 3.96 3.66 25.25", "Si 0.16 3.64 25.27", "Si 0.44 17.55 25.46", "Si 4.11 17.63 25.54", "Si 6.12 13.58 25.65", "Si 2.25 13.56 25.70", "Si 2.13 -2.68 25.76", "Si 5.96 -2.67 25.76", "Si 3.99 1.39 25.78", "Si 0.18 1.37 25.79", "Si 6.09 11.28 26.16", "Si 2.21 11.27 26.18", "Si 4.06 7.28 26.26", "Si 0.23 7.27 26.31", "Si 4.04 21.36 26.42", "Si 0.29 21.34 26.43", "Si 6.13 17.26 26.71", "Si 2.25 17.11 26.86", "Si 5.94 0.92 27.04", "Si 2.10 0.89 27.06", "Si 4.06 5.07 27.09", "Si 0.21 5.06 27.11", "Si 4.15 10.87 27.45", "Si 0.29 10.88 27.48", "Si 6.10 15.02 27.49", "Si 2.24 14.92 27.59", "Si 6.02 20.91 27.71", "Si 5.97 -1.34 27.73", "Si 2.13 -1.37 27.73", "Si 2.17 20.96 27.85", "Si 4.09 8.65 28.19", "Si 0.24 8.65 28.21", "Si 2.14 4.60 28.36", "Si 5.97 4.60 28.36", "Si 6.09 18.70 28.57", "Si 2.22 18.70 28.60", "Si 4.20 14.56 28.79", "Si 0.28 14.57 28.81", "Si 2.13 2.31 28.95", "Si 5.97 2.32 28.95", "Si 0.20 -1.77 29.02", "Si 4.05 -1.77 29.04", "Si 4.16 12.29 29.36", "Si 0.27 12.29 29.38", "Si 6.01 8.22 29.49", "Si 2.17 8.23 29.50", "Si 7.94 -4.03 29.68", "Si 4.09 -4.00 29.79", "Si 4.16 18.27 29.88", "Si 0.29 18.28 29.90", "Si 0.20 1.88 30.23", "Si 2.15 5.99 30.24", "Si 4.05 1.88 30.25", "Si 5.99 5.99 30.25", "Si 4.16 16.02 30.62", "Si 0.29 16.03 30.64", "Si 2.21 11.89 30.64", "Si 6.05 11.86 30.67", "Si 0.21 -0.37 30.93", "Si 4.06 -0.37 30.95", "Si 2.14 -4.42 31.06", "Si 6.05 -4.43 31.06", "Si 2.18 9.65 31.37", "Si 6.02 9.63 31.38", "Si 0.22 5.56 31.52", "Si 4.06 5.56 31.53", "Si 4.14 19.65 31.79", "Si 0.28 19.67 31.80", "Si 2.22 15.59 31.90", "Si 6.07 15.59 31.92", "Si 0.21 3.28 32.12", "Si 4.05 3.28 32.14", "Si 6.00 -0.80 32.24", "Si 2.13 -0.78 32.25", "Si 2.21 13.31 32.51", "Si 6.06 13.31 32.52", "Si 0.25 9.24 32.66", "Si 4.09 9.22 32.67", "Si 2.15 -3.02 32.98", "Si 6.05 -3.03 32.98", "Si 2.21 19.24 33.09", "Si 6.06 19.24 33.11", "Si 0.22 7.01 33.37", "Si 4.06 6.98 33.40", "Si 5.98 2.84 33.40", "Si 2.12 2.85 33.42", "Si 0.29 12.88 33.80", "Si 2.22 16.99 33.80", "Si 4.13 12.88 33.80", "Si 6.07 16.99 33.81", "Si 5.98 0.59 34.14", "Si 2.12 0.60 34.16", "Si 4.10 -3.45 34.25", "Si 0.26 -3.42 34.36", "Si 4.10 10.64 34.54", "Si 0.27 10.65 34.55", "Si 6.00 6.58 34.66", "Si 2.12 6.58 34.68", "Si 4.14 -5.68 35.00", "Si 8.00 -5.68 35.02", "Si 0.30 16.55 35.09", "Si 4.14 16.56 35.09", "Si 5.99 4.30 35.23", "Si 2.08 4.31 35.25", "Si 4.06 0.17 35.44", "Si 0.19 0.17 35.47", "Si 0.30 14.27 35.68", "Si 4.13 14.27 35.68", "Si 6.03 10.22 35.83", "Si 2.19 10.22 35.86", "Si 4.10 -2.09 36.19", "Si 6.07 -6.09 36.31", "Si 2.23 -6.11 36.32", "Si 0.25 -2.04 36.33", "Si 4.04 3.95 36.45", "Si 0.17 3.85 36.56", "Si 5.99 7.99 36.56", "Si 2.12 7.99 36.59", "Si 6.07 13.81 36.93", "Si 2.22 13.80 36.95", "Si 4.17 17.98 36.98", "Si 0.33 17.95 37.00", "Si 4.02 1.75 37.18", "Si 0.14 1.61 37.34", "Si 5.98 -2.47 37.61", "Si 2.24 -2.49 37.62", "Si 6.04 11.60 37.73", "Si 2.21 11.59 37.78", "Si 4.06 7.60 37.86", "Si 0.18 7.58 37.89", "Si 6.09 17.50 38.25", "Si 2.28 17.48 38.26", "Si 2.24 -4.79 38.28", "Si 6.07 -4.77 38.28", "Si 4.02 5.31 38.34", "Si 0.15 5.29 38.39", "Si 2.16 1.23 38.50", "Si 5.83 1.31 38.58", "Si 6.11 15.23 38.77", "Si 2.31 15.21 38.79", "Si 0.25 11.15 39.03", "Si 4.16 11.18 39.09", "Si 5.33 -0.86 39.27", "Si 2.87 -0.87 39.28", "Si 8.01 -5.33 39.54", "Si 4.17 -5.34 39.55", "Si 2.10 4.82 39.56", "Si 5.90 4.87 39.63", "Si 4.06 8.97 39.82", "Si 0.14 8.95 39.85", "Si 0.36 14.82 39.97", "Si 4.24 14.69 40.04", "Si 2.27 18.72 40.26", "Si 6.12 18.72 40.27", "Si 2.02 2.64 40.35", "Si 5.76 2.72 40.50", "Si 0.40 12.68 40.78", "Si 4.35 12.54 41.00", "Si 2.11 8.52 41.04", "Si 5.91 8.50 41.20", "Si 2.01 6.24 41.35", "Si 5.75 6.16 41.53", "Si 6.03 -0.87 41.54", "Si 0.36 18.20 41.57", "Si 4.19 18.19 41.57", "Si 2.28 -0.88 41.57", "Si 0.34 -4.29 41.64", "Si 0.07 2.35 41.64", "Si 4.19 -4.31 41.65", "Si 3.80 2.36 41.85", "Si 4.19 15.91 42.00", "Si 0.36 15.93 42.01", "Si 2.32 12.72 42.14", "Si 6.11 -3.08 42.18", "Si 2.27 -3.09 42.18"]}, "notes_on_the_results": {"doubts": ["Few or none of the search's random starts led straight to this form, so a lower one may well exist.", "On the final mesh the cleaved cell has a force of 0.3 eV/Å left.", "In r²SCAN, HSE06 and PBEsol the cleaved cell is spin-polarised."]}, "run_times": ["search for the boundary's low forms, on Tersoff's potential for silicon (in LAMMPS) and the learned potential PET-MAD, 2 runs: 3,578 to 4,564 s each on 16 vCPUs (AMD EPYC, Intel Xeon).", "search for the boundary's low forms, on Kumagai's potential for silicon (in LAMMPS) and the learned potential PET-MAD, 2 runs: 3,456 to 4,534 s each on 16 vCPUs (AMD EPYC, Intel Xeon).", "r²SCAN relaxation of the bulk, in our DFT code (2 atoms): 4 s on 16 vCPUs (AMD EPYC).", "r²SCAN relaxation of one form of the boundary, with single points of it and of the perfect crystal, in our DFT code, 7 runs (212 to 432 atoms): 16 to 28 s each on one H100.", "r²SCAN single points of the bicrystal and the perfect crystal, in our DFT code, 3 runs (424 to 432 atoms): 32 to 36 s each on one H100.", "search for the weakest cut, on the learned potential PET-MAD (424 atoms): 620 s on 16 vCPUs (Intel Xeon 6975P-C).", "r²SCAN relaxation and single point of the cleaved cell, in our DFT code, 4 runs (72 to 424 atoms): 65 to 627 s each on one H100.", "search for the weakest cut, by annealing on broken bonds and then on the learned potential PET-MAD (424 atoms): 1,285 s on 16 vCPUs (AMD EPYC 9755).", "HSE06 relaxation of the bulk, in our DFT code (2 atoms): 17 s on 16 vCPUs (AMD EPYC).", "HSE06 single points of the bicrystal and the perfect crystal, in our DFT code (424 atoms): 119 s on one H100.", "HSE06 single point of the cleaved cell, in our DFT code (424 atoms): 282 s on one H100.", "PBEsol relaxation of the bulk, in our DFT code (2 atoms): 4 s on 16 vCPUs (AMD EPYC).", "PBEsol single points of the bicrystal and the perfect crystal, in our DFT code (424 atoms): 25 s on one H100.", "PBEsol single point of the cleaved cell, in our DFT code (424 atoms): 68 s on one H100.", "search for the perfect crystal's weakest flat cut, on the learned potential PET-MAD (72 atoms): 59 s on 8 vCPUs (Intel Xeon)."]}